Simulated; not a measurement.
{"series": "Adsorption of ethyl compounds, EtX, on fluorinated monoclinic ZrO₂(-111), with 18.0 F per nm²", "what_changes": "the head group X", "about": "These values are gathered from the members' own records, and the series may have further members that aren't given here. A pair of members is compared in the methods that have both. The methods disagree on it if two put it in opposite orders, each by more than any stated margin, and it's otherwise too close to tell if one is within that margin. Signs are counted likewise. A percentage is null where the mean size is within the margin. Agreement between methods doesn't show that they're right.", "quantities": [{"quantity": "adsorption energy, in eV", "methods_and_checks": ["Plane-wave PAW DFT, with one adsorbate in a periodic slab's cell. A learned potential proposed the poses, r²SCAN+rVV10 relaxed the best, and the other functionals took its lowest structure, which they relaxed again on metals and left as it was elsewhere, so another form may be lower in them. Each value is for the lowest structure found in which the adsorbate stays whole, counted from the clean slab and the free adsorbate, and is negative for binding. A member that reacted in every start, or in effect in its lowest structure, is missing. Reactions weren't searched for and no barrier was calculated, so a member with no remark on a lower product may be only metastable too. Members can also differ in their cell, as each one's coverage shows, and unlike surfaces in their slab's thickness and in how fully they're ended."], "members": [{"member": "C2H6", "note": "0.8 per nm²; no bond to the surface; counted from a metastable form of the clean slab; its class is unchecked against measurements", "r²SCAN+rVV10": -0.27, "rev-vdW-DF2": -0.2, "RPBE-D3": -0.23, "HSE06-D3": -0.29, "ωB97M-V": -0.29}, {"member": "EtOH", "note": "0.8 per nm²; O bonded to the surface's Zr at 2.26 Å, hydrogen-bonded, with 1 Zr–F bond of the slab opened; counted from a metastable form of the clean slab; its class is unchecked against measurements", "r²SCAN+rVV10": -1.39, "rev-vdW-DF2": -1.2, "RPBE-D3": -0.98, "HSE06-D3": -1.41, "ωB97M-V": -1.42}, {"member": "EtSH", "note": "0.8 per nm²; S bonded to the surface's Zr at 2.93 Å, with 1 Zr–F bond of the slab opened; counted from a metastable form of the clean slab; its class is unchecked against measurements", "r²SCAN+rVV10": -0.93, "rev-vdW-DF2": -0.79, "RPBE-D3": -0.67, "HSE06-D3": -1.05, "ωB97M-V": -0.93}], "agreement": {"margin": 0.05, "all methods": {"on_each_member's_sign": {"agree": 3, "disagree": 0}, "on_each_pair's_order": {"agree": 3, "disagree": 0}}, "rev-vdW-DF2 against r²SCAN+rVV10": {"on_each_member's_sign": {"agree": 3, "disagree": 0}, "on_each_pair's_order": {"agree": 3, "disagree": 0}, "mean_difference": 0.133, "mean_absolute_difference_as_percent_of_the_mean_size": 15.4, "mean_absolute_difference_in_changes_between_members_as_percent_of_their_mean_size": 10.7}, "RPBE-D3 against r²SCAN+rVV10": {"on_each_member's_sign": {"agree": 3, "disagree": 0}, "on_each_pair's_order": {"agree": 3, "disagree": 0}, "mean_difference": 0.237, "mean_absolute_difference_as_percent_of_the_mean_size": 27.4, "mean_absolute_difference_in_changes_between_members_as_percent_of_their_mean_size": 33.0}, "HSE06-D3 against r²SCAN+rVV10": {"on_each_member's_sign": {"agree": 3, "disagree": 0}, "on_each_pair's_order": {"agree": 3, "disagree": 0}, "mean_difference": -0.0533, "mean_absolute_difference_as_percent_of_the_mean_size": 6.2, "mean_absolute_difference_in_changes_between_members_as_percent_of_their_mean_size": 8.9}, "ωB97M-V against r²SCAN+rVV10": {"on_each_member's_sign": {"agree": 3, "disagree": 0}, "on_each_pair's_order": {"agree": 3, "disagree": 0}, "mean_difference": -0.0167, "mean_absolute_difference_as_percent_of_the_mean_size": 1.9, "mean_absolute_difference_in_changes_between_members_as_percent_of_their_mean_size": 2.7}}}]}